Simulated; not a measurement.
{"film": "amorphous In–Ga–Zn oxide (In:Ga:Zn = 1:2:1)", "defect": "one added F", "method": "Plane-wave PAW DFT in our DFT code, at the one k-point (¼, ¼, ¼) and at the film's own fixed lattice. r²SCAN found the structures, with the middle of a smooth cutoff at 330 eV in the searches and then at 540 eV. HSE06, DD-PBE0 and HISS are single points at those structures, at 510 eV. DD-PBE0 has 1/ε∞ = 0.287 of exact exchange, by the film's calculated ε∞, and HISS is a double range-separated hybrid. An even number of electrons was relaxed without spin, and then tested for a lower magnetic state in r²SCAN, but not in the hybrids. \"HSE06, relaxed\" is no single point, but has each structure converged again in HSE06. At each charge DFT relaxed starting structures about the site. Where a first round of those gave a form of the wanted sort, with an even number of electrons, a learned potential proposed more. The lowest form of that sort was taken, which needn't be the lowest in the cell. Where hops were searched, it then settled, step by step, into any lower minimum that it reaches with its charge kept, either over less than 0.2 eV or, if that minimum is no hop away, by a way no higher than its lowest hop. The film wasn't annealed about it. Only the ion F⁻ was searched, between the film's atoms or in the place of an O that it pushes out. The first starts lay within about 3.5 Å of the chosen O, and were followed wherever they relaxed to. A hop moves the defect by over 1.5 Å, or changes which anions are bonded to each other. It keeps its charge all the way, and in r²SCAN has a barrier back of at least 0.15 eV. Ways on which the charge leaves for a band weren't aimed at, and don't count. A move of under 2.5 Å counts only if the ion both loses a metal and gains one. Changing places with an O was hardly searched. A hop may only cross the void that it's in, and leaving that can take several times as much, so the lowest doesn't show how mobile it is. A hop's barrier is r²SCAN's highest saddle over the start, with no zero-point energy or correction for images. Where it has several, those within 0.1 eV of that one were tested too, and some lower ones, as where its prefactor is large. Its rate adds the waiting time over any of them that lengthens the wait by a quarter or more in some method. An untested one may still be the slowest. A rate is along that one way, and counts no time in any minimum but the start. A hop's end may fall further. A single hop may be undone, so these aren't the activation energies of diffusion. Rates are from harmonic transition-state theory with quantum modes and no thermal expansion, times Skodje and Truhlar's tunnelling factor for a parabolic barrier. A prefactor is one saddle's rate divided by exp(−barrier/kT), so it includes the zero-point energy, which the barrier leaves out. Every method's rate has r²SCAN's prefactor, in which any other mode within 15 cm⁻¹ of zero counts as 15. A hop is a site's lowest of its sort in r²SCAN, even where the defect would sooner ionise. A site has no value where none of that sort was converged, and may have none where its search suggests a lower one, so those that have one needn't be typical. Nor has it one in a method in which the hop is shallow, with a filled level at its start or a counted saddle over the conduction edge or within 0.3 eV of it. Of a site's hops that end with the same sort of bonds among anions, only the lowest counts, and none does where a lower way was left unjoined. Two sites that lead to one form and hop count once. Each quantity is over the sites that have it in all the methods shown, if there are at least four, and a method that lacks over a fifth of its sites isn't shown. Any groups are by the metals about the defect's anion at the start.", "film's_making": "The film is modelled by 8 cubic, periodic and stoichiometric cells of 171 atoms, with no surface and no hydrogen of their own. A learned potential cooled each from a melt, at 10 K/ps from 1,900 to 700 K, at no pressure. r²SCAN relaxed the cells to zero pressure, though a cube keeps a shear stress of about 1 GPa, and aged them: it put a vacancy (neutral, and +2) or a proton at each O, or a hydride beside each metal atom, relaxed, undid that and relaxed again, and kept any form that was over 0.04 eV lower with no O–O or metal–metal bond. A wider search can still find lower ones. A sputtered or ALD film isn't made so, and its structure may differ.", "known_errors": {"hops": "At 14 sites of seven such defects in two compositions, r²SCAN's search was repeated with about twice the starts and paths. Two, of F and Cl in an O's place, found lower starts and hadn't ended. Of the others' 14 lowest barriers, eight stayed within 0.05 eV, and six fell, by 3 to 23%, so a lower hop is often missed. Converged again in cells four times as large, in r²SCAN at the lower cutoff, 13 barriers moved by 0.06 eV (root mean square; 4% of their mean), and one of them by about 20%. Another, which moves 26 atoms, didn't converge there. At the same structures, 94 r²SCAN barriers, none of them O₂'s, differed in VASP by 0.05 eV (root mean square; 4% of their mean), and the oxide ion's by 9%. Against the RPA at the same structures, 131 barriers of F, Cl, N₂ and the oxide ion differed by 8% in r²SCAN, 4% in HSE06, 5% in DD-PBE0 and 14% in HISS (root mean squares, over their mean of 1.3 eV). These defects' prefactors weren't tested, and nor was the harmonic approximation."}, "lab_check": {"hops": "We know of no measured barrier or rate that is surely this defect's, so these values are unchecked."}, "density_g/cm³": 5.66, "sites": "16 in 8 cells, each an O that was chosen at random, apart from its cell's others", "of_which_are_in_a_lower_form_of_their_cell,_to_which_the_defect_led,_and_needn't_be_typical": 2, "sites_at_which_a_hop_was_found,_by_charge": {"−1": 16}, "the barrier of the lowest hop found at charge −1 (F moves to another place), in eV": {"sites": 16, "mean": {"r²SCAN": 0.92, "HSE06": 0.93, "DD-PBE0": 0.94, "HISS": 0.99, "HSE06, relaxed": 0.92}, "standard_deviation": {"r²SCAN": 0.34, "HSE06": 0.34, "DD-PBE0": 0.35, "HISS": 0.39, "HSE06, relaxed": 0.34}, "least": {"r²SCAN": 0.25, "HSE06": 0.26, "DD-PBE0": 0.28, "HISS": 0.31, "HSE06, relaxed": 0.27}, "most": {"r²SCAN": 1.37, "HSE06": 1.4, "DD-PBE0": 1.44, "HISS": 1.57, "HSE06, relaxed": 1.36}, "HSE06's_mean_by_the_metals": {"Ga2": "1.15 at 4 sites", "InGaZn": "0.95 at 3 sites"}}, "log10 of the rate per second of the lowest hop found at charge −1 (F moves to another place), at 100 °C": {"sites": 16, "mean": {"r²SCAN": 0.3, "HSE06": 0.3, "DD-PBE0": 0.1, "HISS": -0.5, "HSE06, relaxed": 0.4}, "standard_deviation": {"r²SCAN": 4.5, "HSE06": 4.6, "DD-PBE0": 4.6, "HISS": 5.1, "HSE06, relaxed": 4.5}}, "log10 of the rate per second of the lowest hop found at charge −1 (F moves to another place), at 250 °C": {"sites": 16, "mean": {"r²SCAN": 3.9, "HSE06": 3.9, "DD-PBE0": 3.7, "HISS": 3.3, "HSE06, relaxed": 3.9}, "standard_deviation": {"r²SCAN": 3.2, "HSE06": 3.3, "DD-PBE0": 3.3, "HISS": 3.6, "HSE06, relaxed": 3.2}}, "log10 of the rate per second of the lowest hop found at charge −1 (F moves to another place), at 400 °C": {"sites": 16, "mean": {"r²SCAN": 5.9, "HSE06": 5.9, "DD-PBE0": 5.7, "HISS": 5.4, "HSE06, relaxed": 5.9}, "standard_deviation": {"r²SCAN": 2.5, "HSE06": 2.5, "DD-PBE0": 2.5, "HISS": 2.8, "HSE06, relaxed": 2.5}}}